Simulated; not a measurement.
{"series": "Slip in β-phase Sn", "what_changes": "the fault or slip", "about": "These values are gathered from the members' own records, and the series may have further members that aren't given here. A pair of members is compared in the methods that have both. The methods disagree on it if two put it in opposite orders, each by more than any stated margin, and it's otherwise too close to tell if one is within that margin. Signs are counted likewise. A percentage is null where the mean size is within the margin. Agreement between methods doesn't show that they're right.", "quantities": [{"quantity": "the highest energy on the straight path, in mJ/m²", "methods_and_checks": ["r²SCAN relaxed a member in the DFT code, with plane waves and PAW, and any other functional is a single point on that structure, scaled to its own volume but for HSE06 and TASK. The energy of slip hasn't been checked against measurements."], "members": [{"member": "slip by 1/2[1 -1 1] on (0 1 1)", "r2SCAN": 336.0, "PBEsol": 349.0, "RPBE": 236.0, "LDA": 369.0}, {"member": "slip by 1/2[1 -1 1] on (1 1 0)", "r2SCAN": 537.0, "PBEsol": 561.0, "RPBE": 363.0, "LDA": 597.0}, {"member": "slip by [0 0 1] on (0 1 0)", "r2SCAN": 275.0, "PBEsol": 227.0, "RPBE": 173.0, "LDA": 244.0}, {"member": "slip by [0 0 1] on (1 1 0)", "r2SCAN": 293.0, "PBEsol": 245.0, "RPBE": 189.0, "LDA": 263.0}, {"member": "slip by [1 0 -1] on (1 0 1)", "r2SCAN": 303.0, "PBEsol": 351.0, "RPBE": 240.0, "LDA": 365.0}, {"member": "slip by [1 0 0] on (0 1 0)", "r2SCAN": 424.0, "PBEsol": 284.0, "RPBE": 223.0, "LDA": 323.0}], "agreement": {"margin": 5.0, "all methods": {"on_each_member's_sign": {"agree": 6, "disagree": 0}, "on_each_pair's_order": {"agree": 12, "disagree": 2, "too_close_to_tell": 1}}, "PBEsol against r2SCAN": {"on_each_member's_sign": {"agree": 6, "disagree": 0}, "on_each_pair's_order": {"agree": 12, "disagree": 2, "too_close_to_tell": 1}, "mean_difference": -25.2, "mean_absolute_difference_as_percent_of_the_mean_size": 14.8, "mean_absolute_difference_in_changes_between_members_as_percent_of_their_mean_size": 70.1}, "RPBE against r2SCAN": {"on_each_member's_sign": {"agree": 6, "disagree": 0}, "on_each_pair's_order": {"agree": 12, "disagree": 2, "too_close_to_tell": 1}, "mean_difference": -124.0, "mean_absolute_difference_as_percent_of_the_mean_size": 34.3, "mean_absolute_difference_in_changes_between_members_as_percent_of_their_mean_size": 52.6}, "LDA against r2SCAN": {"on_each_member's_sign": {"agree": 6, "disagree": 0}, "on_each_pair's_order": {"agree": 12, "disagree": 2, "too_close_to_tell": 1}, "mean_difference": -1.17, "mean_absolute_difference_as_percent_of_the_mean_size": 14.6, "mean_absolute_difference_in_changes_between_members_as_percent_of_their_mean_size": 66.3}}}]}